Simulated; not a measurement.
{"series": "Local modes of C_O–Ta_Hf(-3) across hosts", "what_changes": "the host", "about": "These values are gathered from the members' own records, and the series may have further members that aren't given here. A pair of members is compared in the methods that have both. The methods disagree on it if two put it in opposite orders, each by more than any stated margin, and it's otherwise too close to tell if one is within that margin. Signs are counted likewise. A percentage is null where the mean size is within the margin. Agreement between methods doesn't show that they're right.", "quantities": [{"quantity": "the harmonic wavenumber of the highest local vibrational mode of the defect's light atoms and their neighbours, in cm⁻¹", "methods_and_checks": ["Plane-wave PAW DFT in VASP, by finite displacements, in cells of 64 to 224 sites. Each method relaxes the defect itself, on one fixed lattice. A mode counts as local only outside the host's phonon bands, so a defect with none may still vibrate faster than one whose mode lies in a gap between them. Another method's value is for the mode that is highest in r²SCAN, though it may not be that method's own highest. It's r²SCAN's value times their ratio, which may be from a smaller cell or fewer k-points. A small v is a vacancy. For modes of heavier atoms, r²SCAN passed a check against 45 measured lines in semiconductors, with none in an oxide. It found no mode for one. Its harmonic values of the rest were 2.0% off on average and 9% at worst, and its changes between defects in one host were 8% off, with the right sign in 269 of the 270 that were over 3%. HSE06 was about 2% off, and PBEsol and RPBE 3 to 4% too low."], "members": [{"member": "Hf₀.₅Zr₀.₅O₂ in hafnia's polar orthorhombic form, with Hf and Zr in alternate (001) planes", "note": "In r²SCAN it lies 9% above the host's phonon bands. The light atom with the largest share is C (84%), which is nearest to Ta at 1.98 Å and Zr at 2.14 Å.", "r²SCAN": 853.0, "HSE06": 866.0, "PBEsol": 832.0, "RPBE": 841.0}, {"member": "polar orthorhombic HfO₂", "note": "In r²SCAN it lies 10% above the host's phonon bands. The light atom with the largest share is C (85%), which is nearest to Ta at 1.97 Å and Hf at 2.15 Å.", "r²SCAN": 868.0, "HSE06": 877.0, "PBEsol": 848.0, "RPBE": 855.0}], "agreement": {"margin": 10.0, "all methods": {"on_each_member's_sign": {"agree": 2, "disagree": 0}, "on_each_pair's_order": {"agree": 1, "disagree": 0}}, "HSE06 against r²SCAN": {"on_each_member's_sign": {"agree": 2, "disagree": 0}, "on_each_pair's_order": {"agree": 1, "disagree": 0}, "mean_difference": 11.0, "mean_absolute_difference_as_percent_of_the_mean_size": 1.3, "mean_absolute_difference_in_changes_between_members_as_percent_of_their_mean_size": 26.7}, "PBEsol against r²SCAN": {"on_each_member's_sign": {"agree": 2, "disagree": 0}, "on_each_pair's_order": {"agree": 1, "disagree": 0}, "mean_difference": -20.5, "mean_absolute_difference_as_percent_of_the_mean_size": 2.4, "mean_absolute_difference_in_changes_between_members_as_percent_of_their_mean_size": 6.7}, "RPBE against r²SCAN": {"on_each_member's_sign": {"agree": 2, "disagree": 0}, "on_each_pair's_order": {"agree": 1, "disagree": 0}, "mean_difference": -12.5, "mean_absolute_difference_as_percent_of_the_mean_size": 1.5, "mean_absolute_difference_in_changes_between_members_as_percent_of_their_mean_size": 6.7}}}]}